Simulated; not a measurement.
{"formula": "Cm3NbO7", "space_group": "Cmcm", "property": "magnetic ground state among collinear orders", "method": {"name": "r²SCAN", "program": "dft", "known_error": "On compounds of Ce, Yb and the actinides in our tests, it told rightly whether a magnet has a net moment or is an antiferromagnet in 29 of 41, and gave moments to 30 of 43 that have no magnetic order."}, "notes": ["The moments are spins alone, and a site's is that within a sphere whose radius is about 0.4 of its atom's shortest bond.", "A label such as Cm1 counts that element's sites, in the structure's order.", "The values with spin–orbit coupling rest on a further run, with no atom moved and the spins started along c. All the others leave it out.", "Nearly all the compounds of Cm from which the hull is built are copies of like elements' compounds, so a missing competing phase is likelier than usual.", "The fillings of the 5f orbitals in these states weren't compared, so some of the difference between them may not be a coupling of the spins.", "The gap in r²SCAN is typically 20 to 30% too narrow, by our tests.", "With spin–orbit coupling a gap in r²SCAN is usually too narrow, so it needn't be nearer the real one than the gap without."], "caution": "Some of these results are doubtful; see the notes after them.", "structure": {"cell": {"a": 7.587, "b": 10.784, "c": 7.67}, "sites": [["Cm", "4a", 0, 0, 0], ["Cm", "8g", 0.2324, 0.2682, 0.25], ["Nb", "4b", 0, 0.5, 0], ["O", "4c", 0, 0.1345, 0.25], ["O", "4c", 0, 0.44, 0.25], ["O", "4c", 0, 0.8701, 0.25], ["O", "16h", 0.1924, 0.3776, 0.5313]], "relaxed_in": "r²SCAN", "starting_structure": "a guess, made by putting other elements into another crystal's structure, with its cell estimated from like compounds, by learned potentials and a fit to DFT's volumes"}, "values": {"magnetic_order": "antiferromagnetic", "kind_of_order_is_decided_in_this_method": true, "net_moment_μB_per_formula_unit": 0.0, "site_moments_μB": {"Cm1": [6.43, -6.43], "Cm2": [6.3, -6.3]}, "with_spin_orbit": {"sizes_of_spin_moments_μB": {"Cm": {"from": 6.12, "to": 6.26}}}, "without_it_on_the_same_k_points": {"sizes_of_spin_moments_μB": {"Cm": {"from": 6.3, "to": 6.43}}}, "list_of_orders": [{"order": "the ground state's order (spins opposed in all of the Cm2–Cm2 pairs at 3.53 Å, half of the Cm1–Cm2 pairs at 3.75 Å, all of the Cm1–Cm1 pairs at 3.84 Å and 1/3 of the Cm2–Cm2 pairs at 5.41 Å)", "energy_meV_per_magnetic_atom": -20}, {"order": "spins opposed in all of the Cm2–Cm2 pairs at 3.53 Å, half of the Cm1–Cm2 pairs at 3.75 Å, all of the Cm1–Cm1 pairs at 3.84 Å and none of the Cm2–Cm2 pairs at 5.41 Å", "energy_meV_per_magnetic_atom": -19.9}, {"order": "spins opposed in all of the Cm2–Cm2 pairs at 3.53 Å, all of the Cm1–Cm2 pairs at 3.75 Å, none of the Cm1–Cm1 pairs at 3.84 Å and half of the Cm2–Cm2 pairs at 5.41 Å", "energy_meV_per_magnetic_atom": -19.0}, {"order": "parallel spins", "energy_meV_per_magnetic_atom": 0}]}, "ground_state": {"method": "r²SCAN", "program": "dft", "energy_above_hull_meV_per_atom": 8}, "notes_on_the_results": {"notes": ["By their coarse meshes of k-points, the list's energies can be several meV off.", "The crystal lies 8 meV per atom above another structure of this formula, one built by analogy with a form of Sm₃NbO₇, in space group Pnma.", "Spins are opposed in all of the Cm2–Cm2 pairs at 3.53 Å and in half of the Cm1–Cm2 pairs at 3.75 Å. The spins form (111) layers 1.1 to 1.3 Å apart, two up and two down.", "This is the lowest state found from 18 collinear starts. The list's distances and energies, per Cm, are from rougher runs with fewer k-points, on the structure relaxed from parallel spins. With the full k-points, and relaxed only where that promised a gain, this state lies 20 meV per Cm below parallel spins. Relaxing this order promised next to no gain, so its structure is the one to which the parallel start relaxed. The list leaves out further states, from −17.7 up."]}}